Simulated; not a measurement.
{"subject": "Diffusion of Bi along the coincidence interface of Cu(111) with N-terminated TiN(111)", "series": ["Solutes and the host's own atoms diffusing along the coincidence interface of Cu(111) with N-terminated TiN(111), in which the moving element changes", "Diffusion of Bi along interfaces of Cu (fcc), in which the liner or cap changes"], "method": "Plane-wave PAW r²SCAN, at a cutoff of 510 eV, with no spin–orbit coupling, zero-point energy, tunnelling or entropy. The periodic cell has 147 sites and one defect, 8.8 Å from its images. Its size is fixed, as are the atoms at its second interface, 14.0 Å away through the Cu and 8.9 Å on the other side. The perfect crystal's cell has 108 sites, and meshes that are about as dense. A learned potential proposed the defect's forms and the hops between them, some of several atoms at once, from 4.5 Å into the Cu, where heights are negative, to 1.0 Å beyond the interface. The guest wasn't tried on the sites of the TiN or inside that, where it may lie lower. An optimiser of ours then relaxed on r²SCAN's forces the forms that might be lowest, and the forms and saddles of the lowest routes, aiming at 0.03 eV/Å, on 6 k-points and with a Gaussian smearing of 0.25 eV. Those runs had no spin. It passed by those of the host's hops that the potential, corrected by the case's DFT results, put about 0.3 eV or more under their route's top. Hops in which atoms pass from site to site in a ring round the cell were left out. Each relaxed hop was traced from end to end, in steps that move no atom by more than about 1 Å, so a short one may have no points but its ends and its top. No frequencies were calculated. Each energy is a single point on 36 k-points, with a search for lower electronic states, extrapolated from a smearing of 0.15 eV. There the program solves a few k-points and interpolates to the rest, and the search's trials take a coarser mesh. The other methods are such single points on r²SCAN's deciding structures, on 36 k-points, scaled to their own volume of Cu: PBEsol (480 eV, lengths × 0.9964) and RPBE (480 eV, lengths × 1.0269). Lengths, charges and moments are r²SCAN's. A route is a chain of hops that carries Bi on without end, at least partly along the named direction, and its migration barrier is its highest point over that defect's lowest form. A guest and its vacancy or extra atom travel together, within about half the cell's width, so routes on which they part are left out. Each activation energy counts from the lowest state in its own cell, so where the interface binds the mover it can have a higher one than the crystal and still carry more. An activation energy adds the cost of forming that defect from the lowest state of Bi in the same cell, with the host's atoms taken from or given to the perfect crystal.", "known_errors": "In random cases without a gap, a second search, twice as hard and on another potential, changed the easiest direction's value by 0.03 eV on average (2% of the mean value), and by over 0.1 eV in 4 of 32, and the other direction's by 0.02 eV on average (1% of the mean value), and by over 0.1 eV in 3 of 32. In tests, mostly of metals' grain boundaries, a new search in a cell of about twice the area changed the easiest direction's value by 0.15 eV on average (8% of the mean value), and by over 0.1 eV in 7 of 12, and the other direction's by 0.13 eV on average (6% of the mean value), and by over 0.1 eV in 3 of 11. One ordered boundary or interface at 0 K isn't a real one, which is more disordered and has many routes.", "lab_check": "This sort missed its lab check, of activation energies along wires' interfaces. Differences between liners or caps were off by 0.39 eV, or 128% of their measured size. Real liners and caps are often amorphous, and ours are crystals.", "clean_interface": {"method": "r²SCAN", "surface_cells_of_wire_and_partner": [4, 3], "angle_between_their_shortest_lattice_vectors_deg": 30.0, "wire_strain_percent": 0, "partner_principal_strains_percent": [-2.4, -2.4], "wire_thickness_A": 14.0, "partner_thickness_A": 8.9, "wire_atoms_in_a_full_layer": 12, "wire_atoms_added_at_the_interface": 0, "wires_outer_layers": [{"atoms": 12, "spacing_from_the_partners_first_layer_A": 1.69}], "pairs_across_the_interface": {"Cu-N": {"shortest_A": 1.9, "within_2.44_A": {"pairs_per_nm2": 31.6, "mean_A": 2.13}}, "Cu-Ti": {"shortest_A": 2.81, "within_3.5_A": {"pairs_per_nm2": 27.1, "mean_A": 3.06}}}, "work_of_separation_J_m2": 2.07, "work_of_parting_one_layer_within_the_wire_J_m2": 3.47, "found_by": "learned potentials' searches over translations and the number of the wire's atoms, with the lowest forms relaxed in r²SCAN. The orientation and termination were chosen, and the interface was kept sharp."}, "in_the_perfect_crystal": [{"defect": "Bi on a site", "searched": {"PET-MAD": {"starts": 5, "forms": 1}, "r²SCAN": {"forms": 1}}, "forms": [{"form": "A", "Bi": {"neighbours_A": {"Cu": [2.66, 2.66, 2.66, 2.67, 2.67, 2.67, 2.67, 2.67, 2.67, 2.67, 2.67, 2.67]}, "next_atom_beyond_those_A": 3.59, "Voronoi_volume_A3": 13.4, "from_the_nearest_Cu_site_A": 0.0, "Bader_charge_e": 0.14}, "over_the_lowest_form_eV": {"r²SCAN": 0.0}}], "lowest_form_over_the_lowest_state_of_Bi_here_eV": {"r²SCAN": 0.0, "PBEsol": 0.0, "RPBE": 0.0}}, {"defect": "Bi in place of Cu, with one Cu vacancy", "searched": {"PET-MAD": {"starts": 20, "forms": 5, "paths": 9}, "r²SCAN": {"forms": 2, "paths": 2, "further_tops_looked_at": 1}}, "forms": [{"form": "A", "Bi": {"neighbours_A": {"Cu": [2.59, 2.59, 2.59, 2.59, 2.67, 2.67, 2.77, 2.77, 2.78, 2.78, 2.85]}, "next_atom_beyond_those_A": 3.34, "Voronoi_volume_A3": 15.1, "from_the_nearest_Cu_site_A": 0.32, "Bader_charge_e": 0.17}, "emptiest_Cu_site_before_it_was_emptied": {"neighbours_A": {"Cu": [2.53, 2.53, 2.53, 2.53, 2.53, 2.53, 2.53, 2.53, 2.53, 2.53, 2.53, 2.53]}, "next_atom_beyond_those_A": 3.58, "Voronoi_volume_A3": 11.4}, "nearest_atom_to_that_site_now_A": 2.21, "Bi_to_that_A": 2.21, "over_the_lowest_form_eV": {"r²SCAN": 0.0}}, {"form": "B", "Bi": {"neighbours_A": {"Cu": [2.65, 2.66, 2.66, 2.66, 2.66, 2.67, 2.67, 2.68, 2.68, 2.68, 2.68, 2.68]}, "next_atom_beyond_those_A": 3.57, "Voronoi_volume_A3": 13.4, "from_the_nearest_Cu_site_A": 0.03, "Bader_charge_e": 0.14}, "emptiest_Cu_site_before_it_was_emptied": {"neighbours_A": {"Cu": [2.53, 2.53, 2.53, 2.53, 2.53, 2.53, 2.53, 2.53, 2.53, 2.53, 2.53, 2.53]}, "next_atom_beyond_those_A": 3.58, "Voronoi_volume_A3": 11.4}, "nearest_atom_to_that_site_now_A": 2.39, "Bi_to_that_A": 4.35, "over_the_lowest_form_eV": {"r²SCAN": 0.59}}], "lowest_form_over_the_lowest_state_of_Bi_here_eV": {"r²SCAN": 0.55, "PBEsol": 0.65, "RPBE": 0.49}, "main_hops": [{"hop": 1, "between_forms": ["A", "A"], "atoms_that_move_A": [["Bi", 1.89]], "Bi_at_the_top": {"neighbours_A": {"Cu": [2.51, 2.51, 2.51, 2.51, 2.84, 2.84, 2.84, 2.85]}, "next_atom_beyond_those_A": 3.33, "Voronoi_volume_A3": 16.3, "Bader_charge_e": 0.26}, "top_over_its_two_ends_eV": {"r²SCAN": [0.31, 0.31]}, "top_over_the_lowest_form_eV": {"r²SCAN": 0.31}}, {"hop": 2, "between_forms": ["A", "B"], "atoms_that_move_A": [["Cu", 2.38]], "Cu_at_the_top": {"neighbours_A": {"Cu": [2.33, 2.34, 2.35, 2.37]}, "next_atom_beyond_those_A": 2.69, "Voronoi_volume_A3": 14.6, "Bader_charge_e": 0.06}, "top_over_its_two_ends_eV": {"r²SCAN": [0.91, 0.33]}, "top_over_the_lowest_form_eV": {"r²SCAN": 0.91}}], "lowest_route_in_any_direction": {"hops_in_a_repeat": 7, "repeat_A": 2.53, "highest_hop": 2, "migration_barrier_eV": {"r²SCAN": 0.91, "PBEsol": 0.92, "RPBE": 0.78}}}, {"defect": "Bi as an interstitial, or on a site beside an interstitial Cu atom", "not_calculated": "The learned potential put this defect's forms, and any routes that it found, over 1 eV above another's."}], "at_the_interface": [{"defect": "Bi on a site", "searched": {"PET-MAD": {"starts": 20, "forms": 4}, "r²SCAN": {"forms": 2}}, "forms": [{"form": "A", "Bi": {"height_A": -2.86, "neighbours_A": {"Cu": [2.64, 2.64, 2.64, 2.65, 2.65, 2.65, 2.67, 2.67, 2.67, 2.7, 2.7, 2.7]}, "next_atom_beyond_those_A": 3.49, "Voronoi_volume_A3": 13.4, "from_the_nearest_Cu_site_A": 0.0, "Bader_charge_e": 0.15}, "over_the_lowest_form_eV": {"r²SCAN": 0.0}}, {"form": "B", "Bi": {"height_A": -2.92, "neighbours_A": {"Cu": [2.59, 2.62, 2.62, 2.63, 2.65, 2.66, 2.66, 2.67, 2.67, 2.67, 2.71, 2.71]}, "next_atom_beyond_those_A": 3.56, "Voronoi_volume_A3": 13.2, "from_the_nearest_Cu_site_A": 0.04, "Bader_charge_e": 0.15}, "over_the_lowest_form_eV": {"r²SCAN": 0.04}}], "lowest_form_over_the_lowest_state_of_Bi_here_eV": {"r²SCAN": 0.41, "PBEsol": 0.21, "RPBE": 0.37}}, {"defect": "Bi in place of Cu, with one Cu vacancy", "searched": {"PET-MAD": {"starts": 96, "forms": 58, "paths": 155}, "r²SCAN": {"forms": 11, "paths": 8, "further_tops_looked_at": 2}}, "forms": [{"form": "A", "Bi": {"height_A": -2.65, "neighbours_A": {"Cu": [2.59, 2.59, 2.6, 2.61, 2.65, 2.66, 2.71, 2.72, 2.8, 2.8, 2.83]}, "next_atom_beyond_those_A": 3.28, "Voronoi_volume_A3": 14.7, "from_the_nearest_Cu_site_A": 0.26, "Bader_charge_e": 0.16}, "emptiest_Cu_site_before_it_was_emptied": {"height_A": -0.81, "neighbours_A": {"N": [2.17, 2.18]}, "next_atom_beyond_those_A": 2.51, "Voronoi_volume_A3": 10.9}, "nearest_atom_to_that_site_now_A": 2.19, "Bi_to_that_A": 2.26, "over_the_lowest_form_eV": {"r²SCAN": 0.0}}, {"form": "B", "Bi": {"height_A": -2.71, "neighbours_A": {"Cu": [2.55, 2.57, 2.58, 2.63, 2.64, 2.68, 2.71, 2.75, 2.75, 2.75, 2.79]}, "next_atom_beyond_those_A": 3.3, "Voronoi_volume_A3": 14.6, "from_the_nearest_Cu_site_A": 0.25, "Bader_charge_e": 0.18}, "emptiest_Cu_site_before_it_was_emptied": {"height_A": -0.81, "neighbours_A": {"N": [2.17, 2.18]}, "next_atom_beyond_those_A": 2.51, "Voronoi_volume_A3": 10.9}, "nearest_atom_to_that_site_now_A": 2.2, "Bi_to_that_A": 2.31, "over_the_lowest_form_eV": {"r²SCAN": 0.09}}, {"form": "C", "Bi": {"height_A": -2.85, "neighbours_A": {"Cu": [2.57, 2.57, 2.6, 2.63, 2.67, 2.7, 2.76, 2.78, 2.78, 2.8, 2.81]}, "next_atom_beyond_those_A": 3.22, "Voronoi_volume_A3": 15.0, "from_the_nearest_Cu_site_A": 0.28, "Bader_charge_e": 0.19}, "emptiest_Cu_site_before_it_was_emptied": {"height_A": -2.91, "neighbours_A": {"Cu": [2.44, 2.51, 2.51, 2.52, 2.52, 2.52, 2.53, 2.53, 2.54, 2.55, 2.55, 2.56]}, "next_atom_beyond_those_A": 3.56, "Voronoi_volume_A3": 11.4}, "nearest_atom_to_that_site_now_A": 2.25, "Bi_to_that_A": 2.25, "over_the_lowest_form_eV": {"r²SCAN": 0.9}}, {"form": "D", "Bi": {"height_A": -2.9, "neighbours_A": {"Cu": [2.56, 2.58, 2.59, 2.6, 2.63, 2.67, 2.75, 2.78, 2.81, 2.82, 2.83]}, "next_atom_beyond_those_A": 3.34, "Voronoi_volume_A3": 15.0, "from_the_nearest_Cu_site_A": 0.31, "Bader_charge_e": 0.2}, "emptiest_Cu_site_before_it_was_emptied": {"height_A": -2.86, "neighbours_A": {"Cu": [2.52, 2.52, 2.52, 2.52, 2.52, 2.52, 2.53, 2.53, 2.53, 2.55, 2.55, 2.55]}, "next_atom_beyond_those_A": 3.49, "Voronoi_volume_A3": 11.5}, "nearest_atom_to_that_site_now_A": 2.23, "Bi_to_that_A": 2.23, "over_the_lowest_form_eV": {"r²SCAN": 1.0}}], "lowest_form_over_the_lowest_state_of_Bi_here_eV": {"r²SCAN": 0.0, "PBEsol": 0.0, "RPBE": 0.0}, "main_hops": [{"hop": 1, "between_forms": ["C", "one that isn't listed"], "atoms_that_move_A": [["Cu", 2.49]], "Cu_at_the_top": {"height_A": -1.74, "neighbours_A": {"Cu": [2.32, 2.32, 2.38, 2.39, 2.6, 2.64, 2.78], "N": [2.86]}, "next_atom_beyond_those_A": 2.92, "Voronoi_volume_A3": 14.0, "Bader_charge_e": 0.1}, "top_over_the_lowest_form_eV": {"r²SCAN": 1.18}}, {"hop": 2, "between_forms": ["one that isn't listed", "one that isn't listed"], "atoms_that_move_A": [["Bi", 1.89]], "Bi_at_the_top": {"height_A": -2.88, "neighbours_A": {"Cu": [2.49, 2.51, 2.52, 2.52, 2.73, 2.85, 2.87, 2.89]}, "next_atom_beyond_those_A": 3.28, "Voronoi_volume_A3": 16.2, "Bader_charge_e": 0.3}, "top_over_the_lowest_form_eV": {"r²SCAN": 1.23}}, {"hop": 3, "between_forms": ["one that isn't listed", "D"], "atoms_that_move_A": [["Cu", 2.4]], "Cu_at_the_top": {"height_A": -1.77, "neighbours_A": {"Cu": [2.31, 2.34, 2.41, 2.41, 2.54, 2.66, 2.79], "N": [2.76], "Bi": [2.79]}, "next_atom_beyond_those_A": 3.03, "Voronoi_volume_A3": 14.1, "Bader_charge_e": 0.09}, "top_over_the_lowest_form_eV": {"r²SCAN": 1.24}}, {"hop": 4, "between_forms": ["C", "D"], "atoms_that_move_A": [["Bi", 1.95]], "Bi_at_the_top": {"height_A": -2.85, "neighbours_A": {"Cu": [2.49, 2.5, 2.53, 2.53, 2.71, 2.85, 2.86, 2.88]}, "next_atom_beyond_those_A": 3.29, "Voronoi_volume_A3": 16.2, "Bader_charge_e": 0.31}, "top_over_its_two_ends_eV": {"r²SCAN": [0.36, 0.26]}, "top_over_the_lowest_form_eV": {"r²SCAN": 1.27}}], "lowest_route_along_[-101]": {"hops_in_a_repeat": 14, "repeat_A": {"[-101]": 2.53, "[1-21]": 4.38}, "highest_hop": 4, "migration_barrier_eV": {"r²SCAN": 1.27, "PBEsol": 1.25, "RPBE": 1.09}}, "lowest_route_along_[1-21]": {"hops_in_a_repeat": 14, "repeat_A": {"[-101]": 2.53, "[1-21]": 4.38}, "highest_hop": 4, "migration_barrier_eV": {"r²SCAN": 1.27, "PBEsol": 1.25, "RPBE": 1.09}}}, {"defect": "Bi as an interstitial, or on a site beside an interstitial Cu atom", "not_calculated": "The learned potential put this defect's forms, and any routes that it found, over 1 eV above another's."}], "result": {"in the perfect crystal": {"carried_in_r²SCAN_by": "Bi in place of Cu, with one Cu vacancy", "activation_energy_eV": {"r²SCAN": 1.46, "PBEsol": 1.56, "RPBE": 1.27}}, "along [-101]": {"carried_in_r²SCAN_by": "Bi in place of Cu, with one Cu vacancy", "activation_energy_eV": {"r²SCAN": 1.27, "PBEsol": 1.25, "RPBE": 1.09}}, "along [1-21]": {"carried_in_r²SCAN_by": "Bi in place of Cu, with one Cu vacancy", "activation_energy_eV": {"r²SCAN": 1.27, "PBEsol": 1.25, "RPBE": 1.09}}, "segregation_energy_eV_negative_if_bound": {"r²SCAN": -0.21, "PBEsol": -0.11, "RPBE": -0.34}, "easiest_top_over_the_lowest_state_in_the_perfect_crystal_eV": {"r²SCAN": 1.05, "PBEsol": 1.14, "RPBE": 0.76}, "easiest_direction_less_the_perfect_crystal_eV": {"r²SCAN": -0.19, "PBEsol": -0.31, "RPBE": -0.17}, "agreement": "The methods agree on the sign. In r²SCAN, PBEsol and RPBE the activation energy is lower along the interface. They span 0.14 eV, or 45% of the largest.", "with_the_segregation_energy_counted": {"about": "That difference plus the segregation energy is the change in the activation energy of the flux of Bi, while it's dilute and in equilibrium with the perfect crystal. A strongly bound one soon fills its sites, and then gains less.", "easiest_direction_less_the_perfect_crystal_eV": {"r²SCAN": -0.41, "PBEsol": -0.42, "RPBE": -0.51}, "agreement": "The methods agree on the sign. In r²SCAN, PBEsol and RPBE that flux has a lower activation energy along the interface. They span 0.10 eV, or 20% of the largest."}, "log10_rates": {"about": "The common logarithm of (kT/h) exp(−E/kT), per second, with that activation energy as E. The prefactor is assumed, and entropies and correlation are left out, so it may be off by a few powers of ten.", "at_100_C": {"easiest direction": {"r²SCAN": -4.3, "PBEsol": -4.0, "RPBE": -1.8, "spread": 2.5}, "perfect crystal": {"r²SCAN": -6.8, "PBEsol": -8.2, "RPBE": -4.3, "spread": 3.9}}, "at_400_C": {"easiest direction": {"r²SCAN": 3.6, "PBEsol": 3.8, "RPBE": 5.0, "spread": 1.4}, "perfect crystal": {"r²SCAN": 2.2, "PBEsol": 1.5, "RPBE": 3.6, "spread": 2.1}}}}, "structures": {"of": "Bi in place of Cu, with one Cu vacancy, at the interface, relaxed in r²SCAN", "cell_A": [[7.5849, 4.3791, 0.0], [-7.5849, 4.3791, 0.0], [0.0, 0.0, 22.9093]], "interface_at_z_A": 11.45, "symbols": "Ti Ti Ti N N N Ti Ti Ti N N N Ti Ti Ti N N N Cu Cu Cu Cu Cu Cu Cu Cu Cu Cu Cu Cu N N N Ti Ti Ti N N N Ti Ti Ti N N N N N N Ti Ti Ti N N N Ti Ti Ti N N N N N N Ti Ti Ti N N N Ti Ti Ti N N N Cu Cu Cu Cu Cu Cu Cu Cu Cu Cu Cu Cu Cu Cu Cu Cu Cu Cu Cu Cu Cu Cu Cu Cu Cu Cu Cu Cu Cu Cu Cu Cu Cu Cu Cu Cu Cu Cu Cu Cu Cu Cu Cu Cu Cu Cu Cu Cu Cu Cu Cu Cu Cu Cu Cu Cu Cu Cu Cu Cu Cu Cu Cu Cu Cu Cu Cu Cu Cu Cu Bi", "lowest_form_A": [[1.69, 2.92, 18.44], [1.68, 0.01, 18.44], [4.21, 1.46, 18.44], [-0.0, 2.92, 19.38], [5.05, 0.01, 19.52], [2.52, 1.47, 19.52], [-0.84, 7.3, 18.44], [-0.85, 4.39, 18.44], [1.68, 5.84, 18.44], [-2.53, 7.3, 19.38], [2.52, 4.38, 19.52], [-0.0, 5.84, 19.52], [4.22, 7.3, 18.44], [4.21, 4.39, 18.44], [6.73, 5.84, 18.44], [2.52, 7.3, 19.38], [7.58, 4.38, 19.52], [5.05, 5.84, 19.52], [-0.0, 2.92, 21.28], [1.27, 0.71, 21.13], [3.8, 0.76, 21.13], [2.5, 2.93, 21.13], [-2.53, 7.3, 21.28], [-1.26, 5.09, 21.13], [1.27, 5.14, 21.13], [-0.03, 7.31, 21.13], [2.52, 7.3, 21.28], [3.8, 5.09, 21.13], [6.33, 5.14, 21.13], [5.03, 7.31, 21.13], [0.0, 2.91, 12.39], [5.07, -0.02, 12.29], [2.52, 1.42, 12.3], [3.36, -0.01, 13.42], [0.85, 1.46, 13.37], [3.34, 2.92, 13.24], [1.68, -0.0, 14.68], [4.21, 1.47, 14.66], [1.69, 2.92, 14.65], [2.53, 1.47, 15.9], [-0.01, 2.92, 15.89], [5.06, 0.0, 15.9], [0.84, 1.46, 17.12], [3.36, 2.92, 17.12], [3.37, 0.01, 17.12], [-2.53, 7.3, 12.38], [2.52, 4.41, 12.25], [-0.01, 5.84, 12.27], [0.85, 4.39, 13.32], [-1.69, 5.83, 13.36], [0.83, 7.3, 13.35], [-0.84, 4.38, 14.66], [1.68, 5.84, 14.67], [-0.85, 7.3, 14.67], [-0.01, 5.84, 15.89], [-2.54, 7.3, 15.88], [2.52, 4.38, 15.88], [-1.69, 5.84, 17.12], [0.84, 7.3, 17.12], [0.84, 4.38, 17.12], [2.53, 7.31, 12.41], [7.56, 4.37, 12.29], [5.06, 5.84, 12.28], [5.9, 4.39, 13.35], [3.37, 5.84, 13.34], [5.9, 7.3, 13.35], [4.2, 4.38, 14.66], [6.74, 5.84, 14.67], [4.22, 7.29, 14.68], [5.05, 5.85, 15.9], [2.52, 7.3, 15.9], [7.58, 4.38, 15.9], [3.37, 5.84, 17.12], [5.89, 7.3, 17.12], [5.89, 4.38, 17.12], [1.27, 2.19, 0.3], [2.53, 0.03, 0.31], [5.05, 0.02, 0.26], [3.77, 2.2, 0.3], [2.53, 1.49, 2.36], [1.26, 3.68, 2.35], [-1.27, 3.68, 2.35], [0.0, 1.48, 2.35], [1.27, 0.76, 4.41], [-0.01, 2.97, 4.39], [2.53, 2.96, 4.39], [3.79, 0.76, 4.4], [2.53, 0.03, 6.47], [1.23, 2.25, 6.41], [3.83, 2.26, 6.41], [5.05, 0.04, 6.46], [1.2, 3.82, 8.49], [-0.11, 1.47, 8.54], [-1.27, 3.68, 8.55], [3.83, 0.69, 10.86], [1.2, 0.69, 10.84], [0.02, 2.91, 10.5], [-1.26, 6.57, 0.31], [0.0, 4.41, 0.31], [2.52, 4.4, 0.26], [1.25, 6.58, 0.31], [-0.0, 5.87, 2.36], [-1.26, 8.06, 2.35], [-3.8, 8.06, 2.35], [-2.54, 5.86, 2.35], [-1.27, 5.15, 4.4], [-2.51, 7.35, 4.39], [0.01, 7.34, 4.41], [1.26, 5.14, 4.41], [-0.03, 4.44, 6.45], [-1.25, 6.62, 6.47], [1.26, 6.6, 6.48], [2.53, 4.43, 6.44], [-1.26, 8.05, 8.55], [0.01, 5.89, 8.6], [-2.43, 5.85, 8.53], [-3.72, 8.21, 8.5], [0.01, 7.26, 10.66], [1.29, 5.04, 10.66], [-1.24, 5.11, 10.65], [-2.56, 7.29, 10.49], [3.79, 6.57, 0.31], [5.06, 4.41, 0.31], [7.58, 4.39, 0.26], [6.3, 6.58, 0.31], [5.06, 5.87, 2.37], [3.79, 8.06, 2.35], [1.26, 8.06, 2.35], [2.52, 5.86, 2.36], [3.8, 5.15, 4.41], [2.53, 7.33, 4.42], [5.05, 7.34, 4.41], [6.33, 5.15, 4.4], [5.08, 4.44, 6.45], [3.8, 6.6, 6.48], [6.3, 6.62, 6.47], [7.59, 4.42, 6.47], [3.85, 8.01, 8.57], [5.05, 5.89, 8.61], [2.52, 5.88, 8.55], [1.22, 8.02, 8.56], [5.08, 7.27, 10.67], [6.27, 5.07, 10.65], [3.74, 5.06, 10.68], [2.53, 7.28, 10.52], [2.53, 1.62, 8.8]], "top_of_the_easiest_route_A": [[1.69, 2.92, 18.44], [1.68, 0.01, 18.44], [4.21, 1.46, 18.44], [-0.0, 2.92, 19.38], [5.05, 0.01, 19.52], [2.52, 1.47, 19.52], [-0.84, 7.3, 18.44], [-0.85, 4.39, 18.44], [1.68, 5.84, 18.44], [-2.53, 7.3, 19.38], [2.52, 4.38, 19.52], [-0.0, 5.84, 19.52], [4.22, 7.3, 18.44], [4.21, 4.39, 18.44], [6.73, 5.84, 18.44], [2.52, 7.3, 19.38], [7.58, 4.38, 19.52], [5.05, 5.84, 19.52], [-0.0, 2.92, 21.28], [1.27, 0.71, 21.13], [3.8, 0.76, 21.13], [2.5, 2.93, 21.13], [-2.53, 7.3, 21.28], [-1.26, 5.09, 21.13], [1.27, 5.14, 21.13], [-0.03, 7.31, 21.13], [2.52, 7.3, 21.28], [3.8, 5.09, 21.13], [6.33, 5.14, 21.13], [5.03, 7.31, 21.13], [-0.0, 2.92, 12.4], [5.05, 0.0, 12.27], [2.54, 1.48, 12.3], [3.38, 0.02, 13.36], [0.83, 1.48, 13.42], [3.36, 2.93, 13.34], [1.68, 0.01, 14.68], [4.21, 1.47, 14.67], [1.68, 2.93, 14.67], [2.52, 1.46, 15.9], [-0.01, 2.93, 15.9], [5.05, 0.01, 15.89], [0.84, 1.47, 17.12], [3.36, 2.93, 17.12], [3.37, 0.01, 17.12], [-2.53, 7.31, 12.4], [2.52, 4.39, 12.26], [0.0, 5.84, 12.27], [0.84, 4.39, 13.34], [-1.69, 5.84, 13.33], [0.83, 7.3, 13.37], [-0.85, 4.39, 14.66], [1.68, 5.84, 14.67], [-0.85, 7.3, 14.67], [-0.01, 5.84, 15.9], [-2.53, 7.3, 15.9], [2.52, 4.39, 15.89], [-1.69, 5.84, 17.12], [0.84, 7.3, 17.12], [0.84, 4.39, 17.12], [2.52, 7.31, 12.41], [7.55, 4.38, 12.31], [5.05, 5.85, 12.28], [5.89, 4.39, 13.36], [3.37, 5.84, 13.34], [5.89, 7.31, 13.34], [4.2, 4.39, 14.67], [6.73, 5.85, 14.68], [4.21, 7.31, 14.67], [5.05, 5.85, 15.9], [2.52, 7.31, 15.9], [7.58, 4.38, 15.9], [3.37, 5.84, 17.12], [5.89, 7.31, 17.12], [5.89, 4.39, 17.12], [1.27, 2.18, 0.3], [2.53, 0.01, 0.3], [5.05, 0.0, 0.26], [3.78, 2.19, 0.3], [2.53, 1.45, 2.34], [1.27, 3.65, 2.32], [-1.27, 3.66, 2.33], [0.0, 1.45, 2.33], [1.28, 0.7, 4.38], [-0.02, 2.93, 4.33], [2.58, 2.93, 4.33], [3.79, 0.72, 4.42], [2.54, -0.04, 6.47], [1.29, 2.28, 6.22], [3.79, 2.17, 6.45], [5.06, -0.01, 6.47], [1.29, 3.9, 8.5], [-1.28, 3.62, 8.53], [2.58, 2.88, 10.64], [3.79, 0.68, 10.6], [1.32, 0.55, 10.99], [0.0, 2.9, 10.49], [-1.26, 6.56, 0.31], [0.0, 4.39, 0.3], [2.53, 4.38, 0.25], [1.25, 6.56, 0.3], [0.0, 5.83, 2.36], [-1.25, 8.03, 2.36], [-3.77, 8.04, 2.33], [-2.53, 5.84, 2.35], [-1.27, 5.11, 4.4], [-2.51, 7.3, 4.41], [0.01, 7.28, 4.42], [1.28, 5.08, 4.39], [-0.02, 4.37, 6.44], [-1.27, 6.56, 6.49], [1.28, 6.49, 6.46], [2.58, 4.38, 6.43], [-1.23, 8.0, 8.55], [-0.12, 5.78, 8.59], [-2.61, 5.8, 8.53], [-3.77, 7.99, 8.53], [0.0, 7.2, 10.66], [1.27, 5.07, 10.66], [-1.31, 5.06, 10.65], [-2.52, 7.25, 10.5], [3.8, 6.56, 0.31], [5.07, 4.4, 0.3], [7.59, 4.38, 0.26], [6.31, 6.57, 0.3], [5.07, 5.84, 2.37], [3.8, 8.03, 2.36], [1.27, 8.02, 2.35], [2.54, 5.83, 2.35], [3.82, 5.11, 4.4], [2.54, 7.28, 4.42], [5.07, 7.3, 4.41], [6.35, 5.11, 4.42], [5.08, 4.37, 6.49], [3.84, 6.56, 6.48], [6.35, 6.55, 6.47], [7.6, 4.33, 6.46], [3.83, 7.99, 8.54], [5.17, 5.79, 8.59], [2.69, 5.79, 8.54], [1.28, 7.68, 8.56], [5.1, 7.23, 10.64], [6.36, 5.03, 10.65], [3.84, 5.07, 10.66], [2.58, 7.22, 10.52], [1.24, 1.4, 8.6]]}, "run_times": ["search for forms and paths on the learned potential PET-MAD, 13 runs (107 to 147 atoms): 1 to 3,515 s each on 8 vCPUs (AMD EPYC, Intel Xeon).", "search for forms and paths on the learned potential PET-MAD, 2 runs (146 to 148 atoms): 1,416 to 5,720 s each on 16 vCPUs (AMD EPYC, Intel Xeon).", "force constants on the learned potential PET-MAD, from which DFT's optimiser starts, 7 runs (146 to 147 atoms): 51 to 214 s each on 8 vCPUs (AMD EPYC, Intel Xeon).", "r²SCAN relaxations of forms, paths and saddles in the DFT code, 9 runs (146 to 147 atoms): 19 to 83 s each on one H100.", "r²SCAN single point, with a search for lower electronic states, in the DFT code, 17 runs (107 to 147 atoms): 36 to 64 s each on one H100.", "PBEsol stresses of the perfect crystal, for its lattice, in the DFT code (1 atoms): 4 s on 16 vCPUs (AMD EPYC).", "PBEsol single point, with a search for lower electronic states, in the DFT code, 10 runs (107 to 147 atoms): 23 to 33 s each on one H100.", "RPBE stresses of the perfect crystal, for its lattice, in the DFT code (1 atoms): 5 s on 16 vCPUs (AMD EPYC).", "RPBE single point, with a search for lower electronic states, in the DFT code, 10 runs (107 to 147 atoms): 25 to 43 s each on one H100.", "r²SCAN relaxations of forms, paths and saddles in the DFT code, 5 runs (107 to 108 atoms): 203 to 614 s each on 8 vCPUs (AMD EPYC, AMD EPYC 9755)."]}